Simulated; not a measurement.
{"material": "PdSe2", "space_group": "Pbca (61)", "method": "Plane-wave PAW DFT, on a perfect, fully ordered crystal, which may really be disordered, or stable only at another pressure or temperature. The main method, r²SCAN, relaxed it at 0 K within its space group, and searched its primitive cell for a lower electronic or magnetic state.", "no_result": "In r²SCAN it has a gap, of 0.38 eV on its k-mesh, and no Fermi surface was found, so no Hall coefficient was calculated.", "structure_in_r²SCAN": {"conventional_cell": {"lengths_A": [5.7629, 5.9052, 8.1479], "angles_deg": [90.0, 90.0, 90.0]}, "primitive_vectors_A": [[5.7629, 0.0, 0.0], [0.0, 5.9052, 0.0], [0.0, 0.0, 8.1479]], "fractional_sites": [["Pd", 0.0, 0.0, 0.0], ["Pd", 0.5, 0.0, 0.5], ["Pd", 0.0, 0.5, 0.5], ["Pd", 0.5, 0.5, 0.0], ["Se", 0.1113, 0.1191, 0.4112], ["Se", 0.3887, 0.8809, 0.9112], ["Se", 0.8887, 0.6191, 0.0888], ["Se", 0.6113, 0.3809, 0.5888], ["Se", 0.8887, 0.8809, 0.5888], ["Se", 0.6113, 0.1191, 0.0888], ["Se", 0.1113, 0.3809, 0.9112], ["Se", 0.3887, 0.6191, 0.4112]]}, "run_times": ["r²SCAN relaxation of the crystal, with a search for lower electronic states, in the DFT code (12 atoms): 129 s on 32 vCPUs (AMD EPYC).", "r²SCAN Fermi sheets at 0 K, with their orbits in a magnetic field, in the DFT code (12 atoms): 59 s on 16 vCPUs (Intel Xeon)."]}